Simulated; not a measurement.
{"series": "Thermal ALD from Rh(hfac)(CO)2 and O2", "what_changes": "the film or its face", "about": "These values are gathered from the members' own records, and the series may have further members that aren't given here. A pair of members is compared in the methods that have both. The methods disagree on it if two put it in opposite orders, each by more than any stated margin, and it's otherwise too close to tell if one is within that margin. Signs are counted likewise. A percentage is null where the mean size is within the margin. Agreement between methods doesn't show that they're right.", "quantities": [{"quantity": "the lowest temperature at which the film grows, limited or not, in K", "methods_and_checks": ["Our own mean-field simulations of thermal ALD on one face of the film, every 25 °C from 50 to 650 °C, with rate constants from plane-wave DFT: rev-vdW-DF2's structures and vibrations, and each functional's single points. Doses are 10 Pa of the precursor for 2 s and 100 Pa of each co-reactant for 10 s. optB88-vdW is close kin to rev-vdW-DF2, and RPBE has no dispersion, which can give a molecule a false barrier to landing. The model has only the film's own surface and buries free carbon only where a quantity says so, so it can miss the decomposition that ends a real window. It assumes that by-products never return, so that an uphill cycle can run, that a dose of Si or B limits itself, and that just one layer of a compound film can react in a cycle, and mixes freely. It also assumes that H and a co-reactant's own species don't crowd the precursor's, though in DFT's layers they do. Many windows rest on that, so a note gives rev-vdW-DF2's value with shared crowding where it differs. Each cycle has its own list of steps, whose choice can change a carbon-bearing precursor's growth hundreds of times, and decide whether there is any. A full layer can jam, since a step's products need their whole size in it, which can give a false lack of growth. Growth can be very sensitive to those sizes: making one residue 7% smaller cut one cycle's a hundredfold, and giving fragments that differ only in H their own sizes, in place of one, moved some onsets by over 200 K, in several functionals alike. Growth counts as the film's where it's near its composition, the precursor doesn't go on depositing with its residues, and no one foreign solid stays favoured, with over one atom a nm² of its foreign elements on the face, through all the doses (in unlimited growth, the precursor's) of the last cycle, or of most of the last ones where they swing. One usually is after some dose, so a real film may be impure. Growth doesn't count as self-limited where a longer dose of the precursor, or of a co-reactant with Al or Zn, was found to raise the deposit steeply, to several layers. All four functionals put every checked deposition from a halide, a carbonyl or RuO4 too far uphill, by about half of its enthalpy's mean size, so a lack of growth, or etching, may be false even where they agree. This model missed our pass mark against published processes (70% of each outcome right, and temperatures within 50 K, better than guessing their median and 75% in order). So did an earlier version, whose cases guided its changes. It ran at its own doses, on flat faces, and is fitted to no case, but wasn't built blind to any. Growth counted, self-limited or not, at any temperature that the paper tried, unless one foreign solid stayed favoured. The figures are rev-vdW-DF2's. Its new cases are too few for a pass. Of 6 processes that grew the metal, it grew it in 3, but all of those are just old cases with one more dose. In 6 that grew an oxide or a nitride, it grew no metal, but nothing else either. For 7 precursors, its temperatures of decomposition were a mean 219 K from the published ones (42% of the absolute temperature; +162 K with its sign), or 120 K (23%; +40 K) if their carbon can become graphite, against 85 K for guessing their median. Many of the published ones are only upper bounds, and one is disputed. On the old cases, which are no test of the changes, it grew the metal in 19 of the 24 that did (RPBE in 4, and rev-vdW-DF2 in 2 if every adsorbate crowds every other), and wrongly in 3 of the 11 that didn't. It was off by 78 K (16%; +58 K) in 18 lowest reported temperatures of growth, against 47 K for guessing, and by 267 K (50%; +255 K) in 8 of decomposition, or 126 K (24%; +37 K) with graphite, against 86 K. Temperatures outside 50 to 650 °C count as those ends, and without graphite 9 of the 15 precursors didn't decompose below 650 °C. Most of the processes that grew the metal burn the ligands of Ru, Rh or Ir, and none confirms the model's growth from a chloride, or of a silicide or an aluminide. The model also missed our pass mark on published processes for Co, Cu, Ni, Pt, W and four nitrides, with no silicide or aluminide among them. They were listed beforehand, but the model was then changed after runs on closely related cycles, and a few weren't calculated. In rev-vdW-DF2 it grew the metal in 13 of 15 that did (7 if every adsorbate crowds every other, and 4 in RPBE), though two of those were only a Cu precursor's own decomposition. The count stayed at 13 until more of nitrogen's steps were added, which made it 14, but that came after these results had been seen, so the gain is no test. It grew the metal in just 2 of 12 more that had been set aside as poorer tests. It grew a conducting nitride in 2 of 10 that did, and only from 450 °C. Of 28 that gave an oxide, another nitride or nothing, it wrongly grew the conductor in 11 (4 with that crowding), and nothing in 14. With O₂ or O₃ as the only co-reactant, all 12 processes of Co, Cu, Ni and W really gave oxides, but it gave the metal in 7. It was off by a mean 122 K (23% of the absolute temperature; +89 K with its sign) in 11 lowest reported temperatures of growth, most of all on the nitrides, against 79 K for guessing their median. In 11 temperatures of decomposition, many only bounds and none on Cu or Ni, it was off by 264 K (51%; +264 K), or 135 K (26%; +84 K) with graphite, against 66 K. Those figures count as 650 °C the 2 that didn't grow below that, and the 7 that didn't decompose (1 with graphite)."], "members": [{"member": "Rh(100)", "note": "None up to 923 K in rev-vdW-DF2, optB88-vdW and RPBE. With shared crowding, 648 K. The cycles already deposit from 598 K in r²SCAN+rVV10 (solid Rh2O3), and only the favouring of that solid keeps this from counting. How much of it would form wasn't calculated. Its outcome depends on steps whose tops weren't found. The precursor's carbon has no sink in the model's main runs, so any that stays shuts the face, and limits the growth by assumption. A lack of deposition by the precursor alone, or a window's upper end, is therefore no sign that it's stable. In the other limit, if its carbon can also become graphite with no barrier, which may be too easy, the precursor alone still stops up to 650 °C in rev-vdW-DF2. Other residues, or fragments that don't reach bare C, can still shut the face, so that is no sign of stability either. RhO2 leaves as fast as its vapour pressure in the model allows at 350 to 425 °C in RPBE. That rate is an upper bound, and the pressure can be several powers of ten off, so any etching, onset or end of growth there is unsure. Up to 400 °C the film is etched as RhO2 in only some functionals (375 to 400 °C in RPBE), so that may be their error. At 375 °C that gas's vapour pressure is about 1e-17 Pa in rev-vdW-DF2, 1e-23 Pa in r²SCAN+rVV10, 1e-18 Pa in optB88-vdW and 1e-5 Pa in RPBE. Near or below the simulated amounts of O*, DFT's layers rebuild the face or react, so their saturation is unsure, and a real face may go on reacting.", "r²SCAN+rVV10": 623.0}, {"member": "Rh(111)", "note": "None up to 923 K in RPBE. With shared crowding, 723 K. At 375 °C rev-vdW-DF2 favours solid C after Rh(hfac)(CO)2, by 0.12 eV an atom; and RhO2 after O2, by 0.37 eV an atom. The model keeps such atoms on top, for another dose to remove, so a real film may be less pure, or that solid. The precursor's carbon has no sink in the model's main runs, so any that stays shuts the face, and limits the growth by assumption. A lack of deposition by the precursor alone, or a window's upper end, is therefore no sign that it's stable. In the other limit, if its carbon can also become graphite with no barrier, which may be too easy, the precursor alone still stops up to 650 °C in rev-vdW-DF2. Other residues, or fragments that don't reach bare C, can still shut the face, so that is no sign of stability either. RhO2 leaves as fast as its vapour pressure in the model allows at 350 to 400 °C in RPBE. That rate is an upper bound, and the pressure can be several powers of ten off, so any etching, onset or end of growth there is unsure. Up to 400 °C the film is etched as RhO2 in only some functionals (375 to 400 °C in RPBE), so that may be their error. At 375 °C that gas's vapour pressure is about 1e-17 Pa in rev-vdW-DF2, 1e-23 Pa in r²SCAN+rVV10, 1e-18 Pa in optB88-vdW and 1e-5 Pa in RPBE.", "rev-vdW-DF2": 623.0, "r²SCAN+rVV10": 598.0, "optB88-vdW": 623.0}, {"member": "Rh(211)", "note": "None up to 923 K in RPBE. With shared crowding, 698 K. At 525 °C rev-vdW-DF2 favours solid C after Rh(hfac)(CO)2, by 0.46 eV an atom; and RhO2 after O2, by 0.25 eV an atom. The model keeps such atoms on top, for another dose to remove, so a real film may be less pure, or that solid. In the model all sites are alike, and each fragment and top has the best place that was found, so on this face every site can act as the step's edge, and the terraces have no paths of their own. As the precursor lands, a ligand already lets go of much of its hold on the metal, so its binding includes that, and its first barriers aren't those of the whole molecule. Whether a search finds such a form is partly chance, and can make similar precursors' binding differ by over 2 eV. The precursor's carbon has no sink in the model's main runs, so any that stays shuts the face, and limits the growth by assumption. A lack of deposition by the precursor alone, or a window's upper end, is therefore no sign that it's stable. In the other limit, if its carbon can also become graphite with no barrier, which may be too easy, the precursor alone still stops up to 650 °C in rev-vdW-DF2. Other residues, or fragments that don't reach bare C, can still shut the face, so that is no sign of stability either. RhO2 leaves as fast as its vapour pressure in the model allows at 350 to 425 °C in RPBE. That rate is an upper bound, and the pressure can be several powers of ten off, so any etching, onset or end of growth there is unsure. Up to 400 °C the film is etched as RhO2 in only some functionals (375 to 400 °C in RPBE), so that may be their error. At 375 °C that gas's vapour pressure is about 1e-17 Pa in rev-vdW-DF2, 1e-23 Pa in r²SCAN+rVV10, 1e-18 Pa in optB88-vdW and 1e-5 Pa in RPBE. In rev-vdW-DF2 at 50 to 75 and 325 to 650 °C the cycles leave over 1.5 units of adsorbed oxide on each nm². It's crowded by its footprint, a rough rule on which the growth can depend strongly. Near or below the simulated amounts of O*, DFT's layers rebuild the face or react, so their saturation is unsure, and a real face may go on reacting.", "rev-vdW-DF2": 798.0, "r²SCAN+rVV10": 748.0, "optB88-vdW": 823.0}], "agreement": {"margin": 25.0, "all methods": {"on_each_member's_sign": {"agree": 2, "disagree": 0}, "on_each_pair's_order": {"agree": 1, "disagree": 0}}, "rev-vdW-DF2 against r²SCAN+rVV10": {"on_each_member's_sign": {"agree": 2, "disagree": 0}, "on_each_pair's_order": {"agree": 1, "disagree": 0}, "mean_difference": 37.5, "mean_absolute_difference_as_percent_of_the_mean_size": 5.6, "mean_absolute_difference_in_changes_between_members_as_percent_of_their_mean_size": 16.7}, "optB88-vdW against r²SCAN+rVV10": {"on_each_member's_sign": {"agree": 2, "disagree": 0}, "on_each_pair's_order": {"agree": 1, "disagree": 0}, "mean_difference": 50.0, "mean_absolute_difference_as_percent_of_the_mean_size": 7.4, "mean_absolute_difference_in_changes_between_members_as_percent_of_their_mean_size": 33.3}}}, {"quantity": "the lowest temperature at which one dose of the precursor by itself leaves a C atom a nm² in broken ligands, in K", "methods_and_checks": ["Our own mean-field simulations of thermal ALD on one face of the film, every 25 °C from 50 to 650 °C, with rate constants from plane-wave DFT: rev-vdW-DF2's structures and vibrations, and each functional's single points. Doses are 10 Pa of the precursor for 2 s and 100 Pa of each co-reactant for 10 s. optB88-vdW is close kin to rev-vdW-DF2, and RPBE has no dispersion, which can give a molecule a false barrier to landing. The model has only the film's own surface and buries free carbon only where a quantity says so, so it can miss the decomposition that ends a real window. It assumes that by-products never return, so that an uphill cycle can run, that a dose of Si or B limits itself, and that just one layer of a compound film can react in a cycle, and mixes freely. It also assumes that H and a co-reactant's own species don't crowd the precursor's, though in DFT's layers they do. Many windows rest on that, so a note gives rev-vdW-DF2's value with shared crowding where it differs. Each cycle has its own list of steps, whose choice can change a carbon-bearing precursor's growth hundreds of times, and decide whether there is any. A full layer can jam, since a step's products need their whole size in it, which can give a false lack of growth. Growth can be very sensitive to those sizes: making one residue 7% smaller cut one cycle's a hundredfold, and giving fragments that differ only in H their own sizes, in place of one, moved some onsets by over 200 K, in several functionals alike. Growth counts as the film's where it's near its composition, the precursor doesn't go on depositing with its residues, and no one foreign solid stays favoured, with over one atom a nm² of its foreign elements on the face, through all the doses (in unlimited growth, the precursor's) of the last cycle, or of most of the last ones where they swing. One usually is after some dose, so a real film may be impure. Growth doesn't count as self-limited where a longer dose of the precursor, or of a co-reactant with Al or Zn, was found to raise the deposit steeply, to several layers. All four functionals put every checked deposition from a halide, a carbonyl or RuO4 too far uphill, by about half of its enthalpy's mean size, so a lack of growth, or etching, may be false even where they agree. This model missed our pass mark against published processes (70% of each outcome right, and temperatures within 50 K, better than guessing their median and 75% in order). So did an earlier version, whose cases guided its changes. It ran at its own doses, on flat faces, and is fitted to no case, but wasn't built blind to any. Growth counted, self-limited or not, at any temperature that the paper tried, unless one foreign solid stayed favoured. The figures are rev-vdW-DF2's. Its new cases are too few for a pass. Of 6 processes that grew the metal, it grew it in 3, but all of those are just old cases with one more dose. In 6 that grew an oxide or a nitride, it grew no metal, but nothing else either. For 7 precursors, its temperatures of decomposition were a mean 219 K from the published ones (42% of the absolute temperature; +162 K with its sign), or 120 K (23%; +40 K) if their carbon can become graphite, against 85 K for guessing their median. Many of the published ones are only upper bounds, and one is disputed. On the old cases, which are no test of the changes, it grew the metal in 19 of the 24 that did (RPBE in 4, and rev-vdW-DF2 in 2 if every adsorbate crowds every other), and wrongly in 3 of the 11 that didn't. It was off by 78 K (16%; +58 K) in 18 lowest reported temperatures of growth, against 47 K for guessing, and by 267 K (50%; +255 K) in 8 of decomposition, or 126 K (24%; +37 K) with graphite, against 86 K. Temperatures outside 50 to 650 °C count as those ends, and without graphite 9 of the 15 precursors didn't decompose below 650 °C. Most of the processes that grew the metal burn the ligands of Ru, Rh or Ir, and none confirms the model's growth from a chloride, or of a silicide or an aluminide. The model also missed our pass mark on published processes for Co, Cu, Ni, Pt, W and four nitrides, with no silicide or aluminide among them. They were listed beforehand, but the model was then changed after runs on closely related cycles, and a few weren't calculated. In rev-vdW-DF2 it grew the metal in 13 of 15 that did (7 if every adsorbate crowds every other, and 4 in RPBE), though two of those were only a Cu precursor's own decomposition. The count stayed at 13 until more of nitrogen's steps were added, which made it 14, but that came after these results had been seen, so the gain is no test. It grew the metal in just 2 of 12 more that had been set aside as poorer tests. It grew a conducting nitride in 2 of 10 that did, and only from 450 °C. Of 28 that gave an oxide, another nitride or nothing, it wrongly grew the conductor in 11 (4 with that crowding), and nothing in 14. With O₂ or O₃ as the only co-reactant, all 12 processes of Co, Cu, Ni and W really gave oxides, but it gave the metal in 7. It was off by a mean 122 K (23% of the absolute temperature; +89 K with its sign) in 11 lowest reported temperatures of growth, most of all on the nitrides, against 79 K for guessing their median. In 11 temperatures of decomposition, many only bounds and none on Cu or Ni, it was off by 264 K (51%; +264 K), or 135 K (26%; +84 K) with graphite, against 66 K. Those figures count as 650 °C the 2 that didn't grow below that, and the 7 that didn't decompose (1 with graphite)."], "members": [{"member": "Rh(100)", "note": "Perhaps lower in rev-vdW-DF2, r²SCAN+rVV10, optB88-vdW and RPBE. Its outcome depends on steps whose tops weren't found. The precursor's carbon has no sink in the model's main runs, so any that stays shuts the face, and limits the growth by assumption. A lack of deposition by the precursor alone, or a window's upper end, is therefore no sign that it's stable. In the other limit, if its carbon can also become graphite with no barrier, which may be too easy, the precursor alone still stops up to 650 °C in rev-vdW-DF2. Other residues, or fragments that don't reach bare C, can still shut the face, so that is no sign of stability either. Near or below the simulated amounts of O*, DFT's layers rebuild the face or react, so their saturation is unsure, and a real face may go on reacting.", "rev-vdW-DF2": 323.0, "r²SCAN+rVV10": 323.0, "optB88-vdW": 323.0, "RPBE": 323.0}, {"member": "Rh(111)", "note": "Perhaps lower in rev-vdW-DF2 and optB88-vdW. The precursor's carbon has no sink in the model's main runs, so any that stays shuts the face, and limits the growth by assumption. A lack of deposition by the precursor alone, or a window's upper end, is therefore no sign that it's stable. In the other limit, if its carbon can also become graphite with no barrier, which may be too easy, the precursor alone still stops up to 650 °C in rev-vdW-DF2. Other residues, or fragments that don't reach bare C, can still shut the face, so that is no sign of stability either.", "rev-vdW-DF2": 323.0, "r²SCAN+rVV10": 348.0, "optB88-vdW": 323.0, "RPBE": 498.0}, {"member": "Rh(211)", "note": "Perhaps lower in rev-vdW-DF2, r²SCAN+rVV10, optB88-vdW and RPBE. In the model all sites are alike, and each fragment and top has the best place that was found, so on this face every site can act as the step's edge, and the terraces have no paths of their own. As the precursor lands, a ligand already lets go of much of its hold on the metal, so its binding includes that, and its first barriers aren't those of the whole molecule. Whether a search finds such a form is partly chance, and can make similar precursors' binding differ by over 2 eV. The precursor's carbon has no sink in the model's main runs, so any that stays shuts the face, and limits the growth by assumption. A lack of deposition by the precursor alone, or a window's upper end, is therefore no sign that it's stable. In the other limit, if its carbon can also become graphite with no barrier, which may be too easy, the precursor alone still stops up to 650 °C in rev-vdW-DF2. Other residues, or fragments that don't reach bare C, can still shut the face, so that is no sign of stability either. Near or below the simulated amounts of O*, DFT's layers rebuild the face or react, so their saturation is unsure, and a real face may go on reacting.", "rev-vdW-DF2": 323.0, "r²SCAN+rVV10": 323.0, "optB88-vdW": 323.0, "RPBE": 323.0}], "agreement": {"margin": 25.0, "all methods but RPBE": {"on_each_member's_sign": {"agree": 3, "disagree": 0}, "on_each_pair's_order": {"agree": 0, "disagree": 0, "too_close_to_tell": 3}}, "all methods": {"on_each_member's_sign": {"agree": 3, "disagree": 0}, "on_each_pair's_order": {"agree": 0, "disagree": 0, "too_close_to_tell": 3}}, "r²SCAN+rVV10 against rev-vdW-DF2": {"on_each_member's_sign": {"agree": 3, "disagree": 0}, "on_each_pair's_order": {"agree": 0, "disagree": 0, "too_close_to_tell": 3}, "mean_difference": 8.33, "mean_absolute_difference_as_percent_of_the_mean_size": 2.6, "mean_absolute_difference_in_changes_between_members_as_percent_of_their_mean_size": null}, "optB88-vdW against rev-vdW-DF2": {"on_each_member's_sign": {"agree": 3, "disagree": 0}, "on_each_pair's_order": {"agree": 0, "disagree": 0, "too_close_to_tell": 3}, "mean_difference": 0.0, "mean_absolute_difference_as_percent_of_the_mean_size": 0.0, "mean_absolute_difference_in_changes_between_members_as_percent_of_their_mean_size": null}, "RPBE against rev-vdW-DF2": {"on_each_member's_sign": {"agree": 3, "disagree": 0}, "on_each_pair's_order": {"agree": 0, "disagree": 0, "too_close_to_tell": 3}, "mean_difference": 58.3, "mean_absolute_difference_as_percent_of_the_mean_size": 18.1, "mean_absolute_difference_in_changes_between_members_as_percent_of_their_mean_size": null}}}, {"quantity": "the width of the film's window of self-limited growth up to 400 °C, in K (25 for each temperature in it)", "methods_and_checks": ["Our own mean-field simulations of thermal ALD on one face of the film, every 25 °C from 50 to 650 °C, with rate constants from plane-wave DFT: rev-vdW-DF2's structures and vibrations, and each functional's single points. Doses are 10 Pa of the precursor for 2 s and 100 Pa of each co-reactant for 10 s. optB88-vdW is close kin to rev-vdW-DF2, and RPBE has no dispersion, which can give a molecule a false barrier to landing. The model has only the film's own surface and buries free carbon only where a quantity says so, so it can miss the decomposition that ends a real window. It assumes that by-products never return, so that an uphill cycle can run, that a dose of Si or B limits itself, and that just one layer of a compound film can react in a cycle, and mixes freely. It also assumes that H and a co-reactant's own species don't crowd the precursor's, though in DFT's layers they do. Many windows rest on that, so a note gives rev-vdW-DF2's value with shared crowding where it differs. Each cycle has its own list of steps, whose choice can change a carbon-bearing precursor's growth hundreds of times, and decide whether there is any. A full layer can jam, since a step's products need their whole size in it, which can give a false lack of growth. Growth can be very sensitive to those sizes: making one residue 7% smaller cut one cycle's a hundredfold, and giving fragments that differ only in H their own sizes, in place of one, moved some onsets by over 200 K, in several functionals alike. Growth counts as the film's where it's near its composition, the precursor doesn't go on depositing with its residues, and no one foreign solid stays favoured, with over one atom a nm² of its foreign elements on the face, through all the doses (in unlimited growth, the precursor's) of the last cycle, or of most of the last ones where they swing. One usually is after some dose, so a real film may be impure. Growth doesn't count as self-limited where a longer dose of the precursor, or of a co-reactant with Al or Zn, was found to raise the deposit steeply, to several layers. All four functionals put every checked deposition from a halide, a carbonyl or RuO4 too far uphill, by about half of its enthalpy's mean size, so a lack of growth, or etching, may be false even where they agree. This model missed our pass mark against published processes (70% of each outcome right, and temperatures within 50 K, better than guessing their median and 75% in order). So did an earlier version, whose cases guided its changes. It ran at its own doses, on flat faces, and is fitted to no case, but wasn't built blind to any. Growth counted, self-limited or not, at any temperature that the paper tried, unless one foreign solid stayed favoured. The figures are rev-vdW-DF2's. Its new cases are too few for a pass. Of 6 processes that grew the metal, it grew it in 3, but all of those are just old cases with one more dose. In 6 that grew an oxide or a nitride, it grew no metal, but nothing else either. For 7 precursors, its temperatures of decomposition were a mean 219 K from the published ones (42% of the absolute temperature; +162 K with its sign), or 120 K (23%; +40 K) if their carbon can become graphite, against 85 K for guessing their median. Many of the published ones are only upper bounds, and one is disputed. On the old cases, which are no test of the changes, it grew the metal in 19 of the 24 that did (RPBE in 4, and rev-vdW-DF2 in 2 if every adsorbate crowds every other), and wrongly in 3 of the 11 that didn't. It was off by 78 K (16%; +58 K) in 18 lowest reported temperatures of growth, against 47 K for guessing, and by 267 K (50%; +255 K) in 8 of decomposition, or 126 K (24%; +37 K) with graphite, against 86 K. Temperatures outside 50 to 650 °C count as those ends, and without graphite 9 of the 15 precursors didn't decompose below 650 °C. Most of the processes that grew the metal burn the ligands of Ru, Rh or Ir, and none confirms the model's growth from a chloride, or of a silicide or an aluminide. The model also missed our pass mark on published processes for Co, Cu, Ni, Pt, W and four nitrides, with no silicide or aluminide among them. They were listed beforehand, but the model was then changed after runs on closely related cycles, and a few weren't calculated. In rev-vdW-DF2 it grew the metal in 13 of 15 that did (7 if every adsorbate crowds every other, and 4 in RPBE), though two of those were only a Cu precursor's own decomposition. The count stayed at 13 until more of nitrogen's steps were added, which made it 14, but that came after these results had been seen, so the gain is no test. It grew the metal in just 2 of 12 more that had been set aside as poorer tests. It grew a conducting nitride in 2 of 10 that did, and only from 450 °C. Of 28 that gave an oxide, another nitride or nothing, it wrongly grew the conductor in 11 (4 with that crowding), and nothing in 14. With O₂ or O₃ as the only co-reactant, all 12 processes of Co, Cu, Ni and W really gave oxides, but it gave the metal in 7. It was off by a mean 122 K (23% of the absolute temperature; +89 K with its sign) in 11 lowest reported temperatures of growth, most of all on the nitrides, against 79 K for guessing their median. In 11 temperatures of decomposition, many only bounds and none on Cu or Ni, it was off by 264 K (51%; +264 K), or 135 K (26%; +84 K) with graphite, against 66 K. Those figures count as 650 °C the 2 that didn't grow below that, and the 7 that didn't decompose (1 with graphite)."], "members": [{"member": "Rh(100)", "note": "With shared crowding, 50 K. Its outcome depends on steps whose tops weren't found. The precursor's carbon has no sink in the model's main runs, so any that stays shuts the face, and limits the growth by assumption. A lack of deposition by the precursor alone, or a window's upper end, is therefore no sign that it's stable. In the other limit, if its carbon can also become graphite with no barrier, which may be too easy, the precursor alone still stops up to 650 °C in rev-vdW-DF2. Other residues, or fragments that don't reach bare C, can still shut the face, so that is no sign of stability either. RhO2 leaves as fast as its vapour pressure in the model allows at 350 to 425 °C in RPBE. That rate is an upper bound, and the pressure can be several powers of ten off, so any etching, onset or end of growth there is unsure. Up to 400 °C the film is etched as RhO2 in only some functionals (375 to 400 °C in RPBE), so that may be their error. At 375 °C that gas's vapour pressure is about 1e-17 Pa in rev-vdW-DF2, 1e-23 Pa in r²SCAN+rVV10, 1e-18 Pa in optB88-vdW and 1e-5 Pa in RPBE. Near or below the simulated amounts of O*, DFT's layers rebuild the face or react, so their saturation is unsure, and a real face may go on reacting.", "rev-vdW-DF2": 0.0, "r²SCAN+rVV10": 25.0, "optB88-vdW": 0.0, "RPBE": 0.0}, {"member": "Rh(111)", "note": "With shared crowding, 0 K. At 375 °C rev-vdW-DF2 favours solid C after Rh(hfac)(CO)2, by 0.12 eV an atom; and RhO2 after O2, by 0.37 eV an atom. The model keeps such atoms on top, for another dose to remove, so a real film may be less pure, or that solid. The precursor's carbon has no sink in the model's main runs, so any that stays shuts the face, and limits the growth by assumption. A lack of deposition by the precursor alone, or a window's upper end, is therefore no sign that it's stable. In the other limit, if its carbon can also become graphite with no barrier, which may be too easy, the precursor alone still stops up to 650 °C in rev-vdW-DF2. Other residues, or fragments that don't reach bare C, can still shut the face, so that is no sign of stability either. RhO2 leaves as fast as its vapour pressure in the model allows at 350 to 400 °C in RPBE. That rate is an upper bound, and the pressure can be several powers of ten off, so any etching, onset or end of growth there is unsure. Up to 400 °C the film is etched as RhO2 in only some functionals (375 to 400 °C in RPBE), so that may be their error. At 375 °C that gas's vapour pressure is about 1e-17 Pa in rev-vdW-DF2, 1e-23 Pa in r²SCAN+rVV10, 1e-18 Pa in optB88-vdW and 1e-5 Pa in RPBE.", "rev-vdW-DF2": 75.0, "r²SCAN+rVV10": 100.0, "optB88-vdW": 75.0, "RPBE": 0.0}, {"member": "Rh(211)", "note": "In the model all sites are alike, and each fragment and top has the best place that was found, so on this face every site can act as the step's edge, and the terraces have no paths of their own. As the precursor lands, a ligand already lets go of much of its hold on the metal, so its binding includes that, and its first barriers aren't those of the whole molecule. Whether a search finds such a form is partly chance, and can make similar precursors' binding differ by over 2 eV. The precursor's carbon has no sink in the model's main runs, so any that stays shuts the face, and limits the growth by assumption. A lack of deposition by the precursor alone, or a window's upper end, is therefore no sign that it's stable. In the other limit, if its carbon can also become graphite with no barrier, which may be too easy, the precursor alone still stops up to 650 °C in rev-vdW-DF2. Other residues, or fragments that don't reach bare C, can still shut the face, so that is no sign of stability either. RhO2 leaves as fast as its vapour pressure in the model allows at 350 to 425 °C in RPBE. That rate is an upper bound, and the pressure can be several powers of ten off, so any etching, onset or end of growth there is unsure. Up to 400 °C the film is etched as RhO2 in only some functionals (375 to 400 °C in RPBE), so that may be their error. At 375 °C that gas's vapour pressure is about 1e-17 Pa in rev-vdW-DF2, 1e-23 Pa in r²SCAN+rVV10, 1e-18 Pa in optB88-vdW and 1e-5 Pa in RPBE. In rev-vdW-DF2 at 50 to 75 and 325 to 650 °C the cycles leave over 1.5 units of adsorbed oxide on each nm². It's crowded by its footprint, a rough rule on which the growth can depend strongly. Near or below the simulated amounts of O*, DFT's layers rebuild the face or react, so their saturation is unsure, and a real face may go on reacting.", "rev-vdW-DF2": 0.0, "r²SCAN+rVV10": 0.0, "optB88-vdW": 0.0, "RPBE": 0.0}], "agreement": {"margin": 25.0, "all methods but RPBE": {"on_each_member's_sign": {"agree": 1, "disagree": 0, "too_close_to_tell": 2}, "on_each_pair's_order": {"agree": 2, "disagree": 0, "too_close_to_tell": 1}}, "all methods": {"on_each_member's_sign": {"agree": 0, "disagree": 0, "too_close_to_tell": 3}, "on_each_pair's_order": {"agree": 0, "disagree": 0, "too_close_to_tell": 3}}, "r²SCAN+rVV10 against rev-vdW-DF2": {"on_each_member's_sign": {"agree": 1, "disagree": 0, "too_close_to_tell": 2}, "on_each_pair's_order": {"agree": 2, "disagree": 0, "too_close_to_tell": 1}, "mean_difference": 16.7, "mean_absolute_difference_as_percent_of_the_mean_size": null, "mean_absolute_difference_in_changes_between_members_as_percent_of_their_mean_size": 33.3}, "optB88-vdW against rev-vdW-DF2": {"on_each_member's_sign": {"agree": 1, "disagree": 0, "too_close_to_tell": 2}, "on_each_pair's_order": {"agree": 2, "disagree": 0, "too_close_to_tell": 1}, "mean_difference": 0.0, "mean_absolute_difference_as_percent_of_the_mean_size": null, "mean_absolute_difference_in_changes_between_members_as_percent_of_their_mean_size": 0.0}, "RPBE against rev-vdW-DF2": {"on_each_member's_sign": {"agree": 0, "disagree": 0, "too_close_to_tell": 3}, "on_each_pair's_order": {"agree": 0, "disagree": 0, "too_close_to_tell": 3}, "mean_difference": -25.0, "mean_absolute_difference_as_percent_of_the_mean_size": null, "mean_absolute_difference_in_changes_between_members_as_percent_of_their_mean_size": 100.0}}}]}